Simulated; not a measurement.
{"film": "amorphous In–Zn oxide (In:Zn = 1:3)", "defect": "an oxygen vacancy", "series": "Oxygen vacancies in amorphous In–Zn oxide (In:Zn = 1:3), from site to site", "method": "Plane-wave PAW DFT in our DFT code, at the one k-point (¼, ¼, ¼) and at the film's own fixed lattice. r²SCAN found the structures, with the middle of a smooth cutoff at 330 eV in the searches and then at 540 eV. HSE06, DD-PBE0 and HISS are single points at those structures, at 510 eV. DD-PBE0 has 1/ε∞ = 0.252 of exact exchange, by the film's calculated ε∞, and HISS is a double range-separated hybrid. An even number of electrons was relaxed without spin, and then tested for a lower magnetic state in r²SCAN, but in the hybrids only at saddles with a narrow gap. \"HSE06, relaxed\" is no single point, but has each structure converged again in HSE06. At each charge DFT relaxed starting structures about the site, and for a full shell that stayed there a learned potential proposed more. The lowest form at the site was taken, which needn't be the lowest in the cell. Where hops were searched, it then settled, step by step, into any lower minimum that it reaches with its electrons kept, either over less than 0.2 eV or, if that minimum is no hop away, by a way no higher than its lowest hop. Values are for the settled form unless they say otherwise. A vacancy lies at that O site of the perfect film which is left over when all O are matched to those by the least movement, so it can move while trapped electrons stay on some of the same metals. An ionised one often settles at another site, and its main level then includes that move. Annealing, which wasn't done, would let an ionised one find lower sites and the glass close up further about it, and so raise its levels. A hop moves an O or H by over 1.5 Å to another site, or changes what an H is bonded to. It keeps any trapped electrons at every minimum and saddle on its way, and in r²SCAN has a barrier back of at least 0.15 eV. Its barrier is r²SCAN's highest saddle over the start, with no zero-point energy or correction for images. Where it has several, those within 0.1 eV of that one were tested too, and some lower ones, as where its prefactor is large. Its rate adds the waiting time over any of them that lengthens the wait by a quarter or more in some method. An untested one may still be the slowest. A rate is along that one way, and counts no time in any minimum but the start. A hop's end may fall further. A single hop may be undone, so these aren't the activation energies of diffusion. Climbing-image nudged elastic bands (NEBs) ran towards the likeliest neighbouring minima. A saddle was sought at each hump, and any that converged was relaxed down both sides, until saddles, or NEBs with no hump, joined the two ends, or a few rounds had run. The lowest hops found are given, with each sort of end in turn. Rates are from harmonic transition-state theory with quantum modes and no thermal expansion, times Skodje and Truhlar's tunnelling factor for a parabolic barrier. A prefactor is one saddle's rate divided by exp(−barrier/kT), so it includes the zero-point energy, which the barrier leaves out. Every method's rate has r²SCAN's prefactor, in which any other mode within 15 cm⁻¹ of zero counts as 15. The modes are the whole cell's, at the lower cutoff. Structures and charges are r²SCAN's. In, Ga and Zn count as bonded to O within 2.65, 2.35 and 2.5 Å, and to H within 2.45, 2.2 and 2.25. A bond to O is broken or made if it passes that by 0.15 Å on both sides. Coordinates are in Å from the O, the vacant site, the H or the middle of two H.", "film's_making": "The film is modelled by 7 cubic, periodic and stoichiometric cells of 153 atoms, with no surface and no hydrogen of their own. A learned potential cooled each from a melt, at 30 K/ps from 1,900 to 700 K, at no pressure. Most compositions were cooled more slowly, but those like this one then tend to crystallise. 3 more of this film's cells were dropped for beginning to crystallise. r²SCAN relaxed the cells to zero pressure, though a cube keeps a shear stress of about 1 GPa, and aged them: it put a vacancy (neutral, and +2) or a proton at each O, or a hydride beside each metal atom, relaxed, undid that and relaxed again, and kept any form that was over 0.04 eV lower with no O–O or metal–metal bond. A wider search can still find lower ones. A sputtered or ALD film isn't made so, and its structure may differ.", "known_errors": "At 34 sites r²SCAN's search was repeated with twice the effort and another seed. Of their 50 lowest barriers, 37 stayed within 0.05 eV. The rest moved by a median of 24%, and three several-fold, mostly as the defect began in another form. At the full cutoff and with opposite finite differences, 12 hops' r²SCAN prefactors moved by 0.08 of a decade (root mean square; 20%), but the harmonic approximation itself wasn't tested. Converged again in cells eight times as large, in r²SCAN at the lower cutoff, 61 barriers moved by 0.10 eV (root mean square; 12% of their mean), and most where the defect rearranges the film widely. Nine more had saddles whose filled level lay over r²SCAN's conduction edge or within 0.3 eV of it, and at least four of those ionised. Even with their electrons kept at the defect, the nine fell by 25% on average (17% in HSE06 at those structures), and two by over 75%. At the same structures, 31 r²SCAN barriers differed in VASP by 0.05 eV (root mean square; 6%). Against the RPA at the same structures, 36 barriers of defects with H were on average 12% lower in r²SCAN, and 7 to 8% in HSE06 and DD-PBE0, while HISS's scattered by 12%. For 24 of bare vacancies, the root mean square difference was 5% in HSE06 and DD-PBE0, 10% in r²SCAN and 14% in HISS. ", "lab_check": "We found no measured barrier or rate that is known to be this defect's, so these values are unchecked. Models of films' anneals and transistors' drift that were built on like calculations have missed their tests against measurements.", "cell": {"atoms": "In18 Zn54 O81", "side_Å": 12.27, "film's_density_g/cm³": 6.03}, "site": "cell 2, site 113 (In2Zn2), an O that was chosen at random, apart from its cell's others", "charges": [{"charge": "+2", "start": {"vacant_O_site_in_the_perfect_film,_which_isn't_the_chosen_one": {"its_metals_(and_how_many_O_each_has)": "Zn at 2.00 Å (4 O), Zn at 2.05 Å (4 O), Zn at 2.05 Å (5 O), Zn at 2.11 Å (4 O), In at 2.22 Å (6 O)", "Bader_charge_e": -1.3, "electron's_potential_energy_over_the_mean_at_O_eV": 0.07}}, "search": "18 relaxations at neighbouring places, 42 NEBs and 41 saddles", "hops": [{"hop": "the vacancy moves", "saddles_on_the_way": 3, "film's_change": {"furthest_move": "O by 1.95 Å", "move_over_0.5_Å": "4 O, 6 Zn and 1 In", "bonds_broken": "3 In–O and 5 Zn–O", "bonds_made": "4 In–O and 8 Zn–O"}, "saddle": {"its_unstable_mode_moves_most": "O", "moving_O's_metals": "Zn at 1.91 Å (4 O), Zn at 1.98 Å (4 O), Zn at 2.05 Å (4 O)", "atoms_within_3.5_Å_of_the_moving_O_xyz": "O 0.00 0.00 0.00; Zn -0.67 1.58 0.83; Zn 0.99 -0.77 -1.54; Zn 1.44 -0.04 1.45; In -0.59 -2.54 0.63; Zn 0.14 1.78 -2.03; O 0.82 -1.79 2.03; O 0.23 -2.51 -1.29; O 0.83 1.63 2.26; O -1.12 2.62 -0.89; O 0.38 0.31 -3.15; O 2.89 -0.11 -1.48", "imaginary_wavenumber_cm⁻¹": 74}, "end": {"metals_about_the_emptied_site": "In2Zn"}, "end_over_the_start_eV": {"r²SCAN": 0.56, "HSE06": 0.58, "DD-PBE0": 0.59, "HISS": 0.67, "HSE06, relaxed": 0.59}, "barrier_eV": {"r²SCAN": 0.76, "HSE06": 0.76, "DD-PBE0": 0.77, "HISS": 0.86, "HSE06, relaxed": 0.77}, "barrier's_range_across_methods": {"eV": 0.11, "percent_of_their_mean": 13}, "zero-point_change_eV": -0.01, "rates": {"100 °C": {"prefactor_THz": 13.0, "log10_of_the_rate_per_second": {"r²SCAN": 2.9, "HSE06": 2.8, "DD-PBE0": 2.7, "HISS": 1.5, "HSE06, relaxed": 2.8}, "range_in_decades": 1.4}, "250 °C": {"prefactor_THz": 13.0, "log10_of_the_rate_per_second": {"r²SCAN": 5.8, "HSE06": 5.8, "DD-PBE0": 5.7, "HISS": 4.8, "HSE06, relaxed": 5.7}, "range_in_decades": 1.0}, "400 °C": {"prefactor_THz": 13.0, "log10_of_the_rate_per_second": {"r²SCAN": 7.5, "HSE06": 7.4, "DD-PBE0": 7.3, "HISS": 6.7, "HSE06, relaxed": 7.4}, "range_in_decades": 0.8}}}, {"hop": "the vacancy moves", "saddles_on_the_way": 6, "film's_change": {"furthest_move": "O by 2.22 Å", "move_over_0.5_Å": "5 O and 7 Zn", "bonds_broken": "3 In–O and 9 Zn–O", "bonds_made": "1 In–O and 10 Zn–O"}, "saddle": {"its_unstable_mode_moves_most": "O", "moving_O's_metals": "Zn at 1.97 Å (4 O), Zn at 2.06 Å (4 O), In at 2.09 Å (5 O), Zn at 2.39 Å (4 O)", "atoms_within_3.5_Å_of_the_moving_O_xyz": "O 0.00 0.00 0.00; Zn -1.19 -1.25 -0.95; Zn 1.58 -0.97 0.90; In 0.82 1.90 0.29; Zn -0.71 -0.20 2.28; O 1.19 0.36 2.28; O 0.55 -2.13 -1.67; Zn -2.08 1.52 -1.14; In 1.16 -0.45 -2.65; O -1.91 0.08 -2.31; O -0.72 2.89 -0.76; O 1.07 -2.78 1.56; O -3.30 -0.52 0.98", "imaginary_wavenumber_cm⁻¹": 112}, "end": {"metals_about_the_emptied_site": "In2Zn2"}, "end_over_the_start_eV": {"r²SCAN": 0.56, "HSE06": 0.49, "DD-PBE0": 0.5, "HISS": 0.52, "HSE06, relaxed": 0.49}, "barrier_eV": {"r²SCAN": 0.82, "HSE06": 0.79, "DD-PBE0": 0.8, "HISS": 0.85, "HSE06, relaxed": 0.8}, "barrier's_range_across_methods": {"eV": 0.06, "percent_of_their_mean": 7}, "zero-point_change_eV": -0.02, "rates": {"100 °C": {"prefactor_THz": 29.0, "log10_of_the_rate_per_second": {"r²SCAN": 2.4, "HSE06": 2.8, "DD-PBE0": 2.7, "HISS": 2.0, "HSE06, relaxed": 2.7}, "range_in_decades": 0.7}, "250 °C": {"prefactor_THz": 29.0, "log10_of_the_rate_per_second": {"r²SCAN": 5.5, "HSE06": 5.8, "DD-PBE0": 5.8, "HISS": 5.3, "HSE06, relaxed": 5.8}, "range_in_decades": 0.5}, "400 °C": {"prefactor_THz": 28.0, "log10_of_the_rate_per_second": {"r²SCAN": 7.3, "HSE06": 7.5, "DD-PBE0": 7.5, "HISS": 7.1, "HSE06, relaxed": 7.5}, "range_in_decades": 0.4}}}, {"hop": "the vacancy moves", "saddles_on_the_way": 4, "at_the_highest": "a rearrangement on the way", "film's_change": {"furthest_move": "O by 2.17 Å", "move_over_0.5_Å": "2 O and 3 Zn", "bonds_broken": "3 In–O and 3 Zn–O", "bonds_made": "1 In–O and 5 Zn–O"}, "saddle": {"its_unstable_mode_moves_most": "O", "moving_O's_metals": "Zn at 1.92 Å (4 O), In at 2.09 Å (5 O), In at 2.19 Å (6 O), Zn at 2.43 Å (5 O)", "atoms_within_3.5_Å_of_the_moving_O_xyz": "O 0.00 0.00 0.00; Zn 0.35 1.87 0.24; In -1.94 -0.39 -0.68; In 0.49 -2.07 0.52; Zn 1.94 -0.02 -1.46; O 2.25 1.57 0.06; O 1.49 -1.93 -1.35; O -1.76 -2.38 -0.06; O -2.64 -0.21 1.44; Zn 2.73 0.24 1.30; O 1.95 -1.34 1.93; O -1.18 -0.80 -2.74; Zn -1.66 1.13 2.40; O -0.60 2.75 1.73; O 0.11 3.10 -1.34; O -2.90 1.26 -1.29"}, "end": {"metals_about_the_emptied_site": "In2Zn2"}, "end_over_the_start_eV": {"r²SCAN": 0.83, "HSE06": 0.8, "DD-PBE0": 0.81, "HISS": 0.82, "HSE06, relaxed": 0.8}, "barrier_eV": {"r²SCAN": 0.99, "HSE06": 0.94, "DD-PBE0": 0.95, "HISS": 1.04, "HSE06, relaxed": 0.93}, "barrier's_range_across_methods": {"eV": 0.11, "percent_of_their_mean": 11}, "notes": ["It has no rates, as the start or the saddle has another imaginary mode, or the saddle none."]}]}, {"charge": "0", "start": {"vacant_O_site_in_the_perfect_film": {"its_metals_(and_how_many_O_each_has)": "Zn at 1.94 Å (4 O), In at 2.11 Å (5 O), Zn at 2.15 Å (5 O), In at 2.18 Å (6 O)", "Bader_charge_e": -1.28, "electron's_potential_energy_over_the_mean_at_O_eV": 0.14}, "trapped_electrons": {"of_the_highest_filled_level": "In with 4 O has 18% (and gains 0.58 e), Zn with 3 O has 17% (and gains 0.39 e)", "closest_of_those_metals": "In–Zn at 2.77 Å, against 3.52 in the perfect film"}}, "search": "14 relaxations at neighbouring places, 13 NEBs and 13 saddles", "ionising": "It can give electrons to the conduction band. In r²SCAN the lowest such way found has its top 0.17 eV over the start. That is only an upper bound, and has no rate, since the band lies well over its true edge at this k-point. That way is lower than any hop that was found at this charge, so in r²SCAN it would probably ionise first.", "hops": [{"hop": "the vacancy moves", "saddles_on_the_way": 1, "film's_change": {"furthest_move": "O by 3.19 Å", "move_over_0.5_Å": "1 O and 2 Zn", "bonds_broken": "2 In–O and 3 Zn–O", "bonds_made": "1 In–O and 4 Zn–O"}, "saddle": {"its_unstable_mode_moves_most": "O", "moving_O's_metals": "Zn at 1.98 Å (4 O), Zn at 2.05 Å (5 O), In at 2.05 Å (5 O)", "atoms_within_3.5_Å_of_the_moving_O_xyz": "O 0.00 0.00 0.00; Zn -1.33 1.16 0.91; Zn -1.32 -1.19 -1.01; In 1.57 0.75 1.09; O -2.59 -0.37 0.40; O 0.47 -1.79 -1.91; O -0.11 0.74 2.58; In -0.79 1.88 -1.79; Zn 0.87 -2.68 -0.25; O 2.90 0.62 -0.62; O -1.70 0.06 -2.59; In -0.71 -1.29 2.90; In 2.46 -0.83 -2.19", "imaginary_wavenumber_cm⁻¹": 204}, "end": {"trapped_electrons": {"of_the_highest_filled_level": "In with 3 O has 18% (and gains 0.71 e), Zn with 3 O has 13% (and gains 0.39 e)", "closest_of_those_metals": "In–Zn at 2.62 Å, against 3.26 in the perfect film"}, "metals_about_the_emptied_site": "In2Zn2"}, "end_over_the_start_eV": {"r²SCAN": 0.23, "HSE06": 0.11, "DD-PBE0": 0.1, "HISS": -0.01, "HSE06, relaxed": 0.14}, "barrier_eV": {"r²SCAN": 1.9, "HSE06": 1.93, "DD-PBE0": 1.96, "HISS": 2.11, "HSE06, relaxed": 1.94}, "barrier's_range_across_methods": {"eV": 0.21, "percent_of_their_mean": 11}, "zero-point_change_eV": 0.01, "rates": {"100 °C": {"prefactor_THz": 4.2, "log10_of_the_rate_per_second": {"HSE06": -13.4, "DD-PBE0": -13.8, "HISS": -15.8, "HSE06, relaxed": -13.6}, "range_in_decades": 2.4}, "250 °C": {"prefactor_THz": 4.6, "log10_of_the_rate_per_second": {"HSE06": -5.9, "DD-PBE0": -6.2, "HISS": -7.6, "HSE06, relaxed": -6.1}, "range_in_decades": 1.7}, "400 °C": {"prefactor_THz": 4.8, "log10_of_the_rate_per_second": {"HSE06": -1.8, "DD-PBE0": -2.0, "HISS": -3.1, "HSE06, relaxed": -1.9}, "range_in_decades": 1.3}}, "notes": ["At the saddle, in r²SCAN, the highest filled level lies over the conduction edge or within 0.3 eV of it, so in a larger cell the band may take its electrons."]}], "notes": ["At the start, in r²SCAN, the highest filled level lies over the conduction edge or within 0.3 eV of it, so in a larger cell the band may take its electrons."]}], "note_on_the_runs": "A run of rough relaxations has up to four, with the time of all and the steps of the longest.", "run_times": ["rough r²SCAN relaxations of a search, in our DFT code, 11 runs (152 atoms): 99 to 431 s each on 8 vCPUs (AMD EPYC).", "rough r²SCAN bands, with their saddles and descents, in our DFT code, 55 runs (152 atoms): 117 to 1,354 s each on 8 vCPUs (AMD EPYC, Intel Xeon).", "r²SCAN saddle search and single point, in our DFT code, 5 runs (152 atoms): 203 to 331 s each on 8 vCPUs (AMD EPYC).", "single points in HSE06, DD-PBE0, HISS, with the search for lower states, in our DFT code, 8 runs (152 atoms): 32 to 77 s each on one H200.", "HSE06 saddle search and single point, in our DFT code, 4 runs (152 atoms): 20 to 47 s each on one H200.", "r²SCAN relaxation and single point, in our DFT code, 4 runs (152 atoms): 178 to 222 s each on 8 vCPUs (AMD EPYC).", "HSE06 relaxation and single point, in our DFT code, 4 runs (152 atoms): 16 to 23 s each on one H200.", "the whole cell's rough r²SCAN force constants, by finite differences, in our DFT code, 2 runs (152 atoms): 144 to 164 s each on one H100.", "the whole cell's rough r²SCAN force constants, by finite differences, in our DFT code, 5 runs (152 atoms): 123 to 139 s each on one H200.", "single points in r²SCAN, HSE06, DD-PBE0, HISS, with the search for lower states, in our DFT code, 2 runs (152 atoms): 35 to 40 s each on one H100."]}